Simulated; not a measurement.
{"title": "Electromigration barriers: the divacancy in RhAl", "crystal": {"formula": "RhAl", "structure": "CsCl type", "space group": "Pm-3m (221)", "r²SCAN conventional cell's edges in Å, and its angles": [2.978, 2.978, 2.978, 90.0, 90.0, 90.0]}, "method": "Plane-wave PAW DFT in our DFT code, in a periodic cell of 108 sites, at the perfect crystal's lattice at 0 K, with no spin–orbit coupling or zero-point energy. The learned potential PET-MAD proposed the starting structures, and gives none of the values. Structures and vibrations are r²SCAN's, without spin, with 0.25 eV of Gaussian smearing and k-points about 0.25 Å⁻¹ apart. Energies are single points on an interpolated mesh that is three times as fine, extrapolated from 0.15 eV of smearing to none, each with a search for lower electronic and magnetic states at 0.35 Å⁻¹. PBEsol and RPBE take those structures, scaled to their own volumes of the crystal. The smooth cutoff's middle is 450 eV in r²SCAN and 360 eV in the others. Each energy is corrected to zero pressure, by r²SCAN's stress and bulk modulus.", "lab_check": "This method missed its lab check. The main method differed from the measured values of 12 energies of vacancies' formation and migration by 12% on average; 5 elements' activation energies of self-diffusion by 3% on average; 5 elements' diffusion coefficients at high temperatures by a factor of 6.9 on average (all too low); 7 tracers' activation energies in compounds by 27% on average (5 too high); and 4 tracers' diffusion coefficients in compounds by a factor of 110 on average (all too low). Those are in Al, Co, Cu, Mo, MoSi2, Ni2Si, Ni3Al, NiAl, TiAl and W, and we found no firm value for Ru, Rh or Ir. Only the compounds' tracers were outside our limits. Compounds were taken as exactly stoichiometric, though a slight excess of one element can move their energies by more than these misses.", "our_tests": "In r²SCAN, in five or six crystals of high symmetry, cells of over twice the size moved 24 single defects' formation energies by 2% on average (0.13 eV at most), and 10 vacancies' barriers by 2% (0.08 eV). One of those cells' 9 searches for an interstitial missed its lowest form, by 0.2 eV. Denser k-points moved such energies by under 1% on average, and prefactors by up to threefold. A second search, on another potential, repeated 20 of 20 defects' barriers, and VASP's single points differed on 13 by under 1% on average (0.04 eV at most). A search can still miss a lower form or route. ", "about": "As this defect travels it carries 1 Al atom the other way and 1 Rh atom the other way. A migration barrier is the highest saddle of the lowest route found on which the defect advances without end, over the lowest form that has the same atoms, which needn't lie on that route. How much it carries depends on its number too, so the activation energy adds its formation energy, with atoms taken from or given to the bulk. That is an effective energy at 300 °C, with the chemical potentials that the bulk's single defects set at the exact composition. Rates are from classical harmonic transition-state theory, with the forms in equilibrium with each other, and are poor for barriers under about 0.15 eV. All methods use r²SCAN's vibrations of all the free atoms, in which any mode under 1.0 THz counts as that, but for a saddle's unstable one. Diffusion is that of a walk on the listed hops. A hop with no prefactor of its own takes that of r²SCAN's limiting one, and a form with no vibrations of its own takes the entropy of r²SCAN's lowest. The walk's count of parallel paths can be threefold off. The temperatures stand for a working chip, an accelerated test and the hottest step in making its wiring, at zero pressure. The current's force isn't calculated here. Lengths are in Å, volumes in Å³, charges in e and moments in μB. Bader charges are rough, and are left out where the program found their basins unstable.", "search": {"about": "The potential tried hops of near atoms of either element into an empty site, and of two in a chain where one alone fell back. The defect had to stay within about 5 Å across, with at most three further misplaced atoms or empty sites. It sought no saddle over 7 eV. r²SCAN screened the likely hops by single points, and refined the lowest routes by climbing-image elastic bands.", "on the potential": {"forms": 44, "elastic bands": 91}, "in r²SCAN": {"single points": 12, "relaxations": 3, "elastic bands": 2}}, "effective formation energy of its lowest form, eV": {"r²SCAN": 1.9, "PBEsol": 2.08, "RPBE": 1.72, "spread": "0.36 eV, or 19% of their mean size"}, "binding energy of form 1 against its parts far apart (Al vacancy and Rh vacancy), in eV, positive if bound": {"r²SCAN": -0.21, "PBEsol": -0.22, "RPBE": -0.2}, "supercell": [[8.9356, 8.9356, 0.0], [8.9356, 0.0, 8.9356], [8.9356, -8.9356, 0.0]], "perfect crystal, in r²SCAN": {"Al": {"mean Bader charge": 2.15, "mean Bader volume": 4.8}, "Rh": {"mean Bader charge": -2.15, "mean Bader volume": 21.7}}, "forms, with energies over each method's lowest": [{"form": 1, "energy, eV": {"r²SCAN": 0.0, "PBEsol": 0.0, "RPBE": 0.0}, "in r²SCAN": {"parts": [{"part": "Al vacancy", "neighbours": {"Rh": "1 at 2.57, 6 at 2.59, 1 at 2.61", "Al": "5 at 2.92, 1 at 2.98"}, "neighbours in the perfect cell": {"Rh": "8 at 2.58", "Al": "6 at 2.98"}, "neighbours' mean Bader charges": {"Rh": -2.03, "Al": 2.08}}, {"part": "Rh vacancy", "neighbours": {"Al": "7 at 2.48, 1 at 2.53", "Rh": "6 at 3.01"}, "neighbours in the perfect cell": {"Al": "8 at 2.58", "Rh": "6 at 2.98"}, "neighbours' mean Bader charges": {"Al": 2.05, "Rh": -2.51}}], "the parts' distances from each other": [4.94], "structure": {"elements, in order": "Al53Rh53", "positions": [[4.4548, -1.4743, 1.4887], [4.4072, 1.4876, 1.4883], [13.3921, -7.4479, 4.456], [13.3902, -4.4809, 1.4892], [7.4613, -4.481, 1.4889], [7.447, -1.4886, 1.4931], [7.4996, -1.4359, 4.5245], [7.4453, 1.4883, 1.4931], [7.5005, 1.4334, 4.526], [16.4506, -7.4998, 7.4002], [7.4473, 4.4686, 1.4893], [16.382, -4.4687, 4.4691], [16.3953, -1.4759, 1.4831], [10.4233, -4.5285, 1.4885], [10.4235, -4.4793, 4.4562], [10.4237, -1.4902, 1.4932], [10.3688, -1.4351, 4.5259], [10.3716, -1.4204, 7.3999], [10.4235, 1.4882, 1.4937], [10.3651, 1.4295, 4.5351], [10.3843, 1.4485, 7.4485], [10.4232, 4.4702, 1.4896], [10.4238, 4.4672, 4.4689], [19.3591, -4.4812, 7.4568], [10.4255, 7.5049, 1.4874], [19.3579, -1.4742, 4.4574], [13.3877, -4.4834, 4.4535], [13.4034, -4.4678, 7.4446], [13.4039, -1.4882, 1.4895], [13.4023, -1.4891, 4.469], [13.3855, -1.4726, 7.4613], [13.4056, 1.4877, 1.4897], [13.4027, 1.4884, 4.4688], [13.3902, 1.4881, 7.4567], [13.4036, 4.4681, 1.4896], [13.4045, 4.469, 4.4688], [13.3871, 4.4516, 7.4608], [13.3892, 7.4636, 4.4532], [22.3415, -1.4884, 7.4451], [16.3986, -4.4859, 7.4614], [16.3989, -1.4723, 4.4562], [16.3843, -1.4869, 7.4449], [16.4405, 1.4898, 1.4875], [16.397, 1.4867, 4.4573], [16.384, 1.4871, 7.444], [16.3993, 4.4535, 4.4532], [16.3828, 4.4705, 7.4449], [16.4557, 7.5202, 7.4046], [19.3583, -1.4873, 7.4442], [19.3574, 1.486, 4.4095], [19.3584, 1.4872, 7.4426], [19.3595, 4.4705, 7.4443], [22.3416, 1.4883, 7.4445], [2.9712, -2.9826, -0.0013], [2.9738, -0.0053, -0.0171], [2.9865, -0.0077, 2.9802], [2.9802, 2.98, -0.0135], [5.9528, -5.9645, -0.0011], [5.9587, -2.9769, -0.0002], [5.9613, -2.9745, 2.9821], [5.9619, 0.0037, 0.0073], [5.9743, 0.0033, 2.9852], [5.9246, 0.0004, 5.9572], [5.967, 2.9737, 0.0022], [5.97, 2.9706, 2.9799], [5.9612, 5.9614, -0.004], [8.9304, -5.9619, -0.0172], [8.9282, -5.9491, 2.98], [8.9391, -2.9737, 0.0076], [8.9389, -2.9611, 2.9856], [8.9361, -3.011, 5.9568], [8.9377, 0.0022, -0.0152], [8.9372, 0.002, 2.9513], [8.9367, 0.0012, 8.9556], [8.9376, 2.9802, 0.0058], [8.9374, 2.9673, 2.9872], [8.9375, 3.009, 5.9469], [8.9397, 5.96, -0.0057], [8.9383, 5.9456, 2.9717], [11.9201, -5.9509, 2.9871], [11.9135, -5.9579, 5.966], [11.9091, -2.9687, 0.0024], [11.9059, -2.9657, 2.9801], [11.9053, -2.9705, 5.9566], [11.9156, 0.0021, 0.0058], [11.9028, 0.0021, 2.987], [11.9452, 0.0021, 5.9471], [11.9104, 2.975, 0.0011], [11.9071, 2.9718, 2.9815], [11.9034, 2.968, 5.9456], [11.9096, 5.9499, 2.9767], [11.9168, 5.9542, 5.9572], [14.9007, -5.9659, 5.9566], [14.8938, -2.9771, 2.9789], [14.8891, -2.982, 5.9577], [14.8953, 0.0039, -0.0055], [14.8812, 0.0027, 2.9718], [14.9155, 0.0007, 5.9573], [14.8855, 2.974, 2.9768], [14.8898, 2.9813, 5.9571], [14.901, 5.9654, 5.9567], [17.8718, -2.9559, 5.9575], [17.8586, -0.0125, 3.0023], [17.8755, 0.0041, 5.9669], [17.8751, 2.9544, 5.9652], [20.8257, 0.0037, 5.9652]]}}}, {"form": 2, "energy, eV": {"r²SCAN": 0.18, "PBEsol": 0.15, "RPBE": 0.14}, "in r²SCAN": {"parts": ["Al vacancy", "Rh vacancy"], "the parts' distances from each other": [2.58]}}, {"form": 3, "energy, eV": {"r²SCAN": 1.34, "PBEsol": 1.11, "RPBE": 1.16}, "in r²SCAN": {"parts": ["Rh vacancy", "Rh vacancy", "Rh on Al's site"], "the parts' distances from each other, from an antisite's lattice site": [2.98, 2.58, 2.58]}}], "hops, with energies likewise": [{"hop": 1, "from form": 2, "to form": 2, "moves": ["Al goes 2.7 Å along about ⟨010⟩, from Al's site to Al's site"], "saddle, eV": {"r²SCAN": 1.12, "PBEsol": 1.02, "RPBE": 0.96}}, {"hop": 2, "from form": 2, "to form": 3, "moves": ["Rh goes 2.18 Å, from Rh's site to Al's site"], "saddle, eV": {"r²SCAN": 2.08, "PBEsol": 1.92, "RPBE": 1.79}, "r²SCAN Vineyard prefactor from form 1, THz": 110.0}], "directions": {"in any direction": {"the hops in one period of r²SCAN's route, each in some orientation and sense": [2, 2, 1], "limiting hop": {"r²SCAN": 2, "PBEsol": 2, "RPBE": 2}, "migration barrier, eV": {"r²SCAN": 2.08, "PBEsol": 1.92, "RPBE": 1.79, "spread": "0.29 eV, or 15% of their mean size"}, "form 1 isn't on this route, whose barrier from its own lowest form is, in eV": {"r²SCAN": 1.9, "PBEsol": 1.77, "RPBE": 1.65}, "activation energy, with its formation, eV": {"r²SCAN": 3.98, "PBEsol": 4.0, "RPBE": 3.51, "spread": "0.49 eV, or 13% of their mean size"}, "r²SCAN migration volume": 1.4, "rates": {"r²SCAN unstable mode, i THz": 3.7, "r²SCAN Vineyard prefactor from form 1, in the fixed cell, THz": 110.0, "prefactor with thermal expansion, as used, THz": 200.0, "log10 of the passages over one such saddle each way, per second, over the number of defects in the lowest form": {"100 °C": {"r²SCAN": -13.8, "PBEsol": -11.6, "RPBE": -9.9, "spread": 3.9}, "300 °C": {"r²SCAN": -4.0, "PBEsol": -2.6, "RPBE": -1.5, "spread": 2.5}, "400 °C": {"r²SCAN": -1.3, "PBEsol": 0.0, "RPBE": 0.9, "spread": 2.2}}}, "log10 of the defect's own diffusion coefficient at 300 °C, in cm²/s": {"r²SCAN": -20.1, "PBEsol": -18.7, "RPBE": -17.6}, "limiting saddle, in r²SCAN": {"moving atoms": [{"element": "Rh", "off the straight line": 0.08, "neighbours": {"Al": "2 at 2.39, 1 at 2.58, 1 at 2.68", "Rh": "2 at 2.75"}, "Bader charge": -1.49, "Bader volume": 23.7}], "structure": {"elements, in order": "Al53Rh53", "positions": [[4.3571, -1.393, 1.4248], [4.3498, 1.4421, 1.4421], [13.3959, -7.4502, 4.4645], [13.3958, -4.4711, 1.4854], [7.4627, -4.4856, 1.4833], [7.44, -1.4864, 1.4813], [7.447, -1.4931, 4.456], [7.4374, 1.4784, 1.4783], [7.4396, 1.4804, 4.4536], [16.4455, -7.4957, 7.4946], [7.4396, 4.4537, 1.4804], [16.3599, -4.4741, 4.4615], [16.4455, -1.441, 1.4399], [10.4287, -4.5054, 1.4975], [10.4264, -4.473, 4.4626], [10.43, -1.487, 1.483], [10.4256, -1.4898, 4.4708], [10.4097, -1.2965, 7.6391], [10.4299, 1.4812, 1.4811], [10.426, 1.4846, 4.4526], [10.3806, 1.5194, 7.3963], [10.426, 4.4526, 1.4846], [10.4278, 4.4623, 4.4622], [19.3582, -4.4536, 7.4408], [10.3806, 7.3963, 1.5193], [19.3582, -1.4948, 4.482], [13.3797, -4.4796, 4.456], [13.405, -4.4668, 7.4498], [13.4147, -1.4841, 1.4852], [13.405, -1.4858, 4.4687], [13.3599, -1.4518, 7.4837], [13.4189, 1.4843, 1.4843], [13.4082, 1.4803, 4.4683], [13.2928, 1.4249, 7.5426], [13.4082, 4.4684, 1.4803], [13.4268, 4.4605, 4.4604], [13.4126, 4.4716, 7.4472], [13.4125, 7.4473, 4.4715], [22.3517, -1.4835, 7.452], [16.3945, -4.4843, 7.472], [16.3945, -1.4635, 4.4512], [16.3796, -1.4873, 7.4483], [16.5357, 1.4238, 1.4238], [16.3983, 1.4833, 4.4499], [16.3756, 1.4814, 7.4492], [16.3996, 4.4556, 4.4556], [16.3827, 4.456, 7.4425], [16.4484, 7.4988, 7.4987], [19.3642, -1.4863, 7.4493], [19.3643, 1.4975, 4.4301], [19.3657, 1.483, 7.4486], [19.3612, 4.4709, 7.4458], [22.3503, 1.4852, 7.4515], [2.9654, -2.9866, -0.0044], [2.1023, 0.5491, 0.5491], [2.9894, -0.0394, 3.0899], [2.9894, 3.09, -0.0394], [5.9758, -5.9681, 0.0015], [5.9379, -2.9682, 0.0022], [5.956, -2.976, 2.9665], [5.9772, -0.0066, -0.0067], [5.9479, -0.0025, 2.9625], [5.9768, -0.0003, 5.9617], [5.9479, 2.9625, -0.0026], [5.9524, 2.9654, 2.9654], [5.9768, 5.9618, -0.0004], [8.9686, -5.9532, -0.0117], [8.9322, -5.9589, 2.9767], [8.9347, -2.9616, 0.0032], [8.941, -2.9719, 2.9752], [8.943, -2.9601, 5.9755], [8.9589, -0.0049, -0.005], [8.9379, -0.0004, 2.9485], [8.9342, -0.0055, 5.9181], [8.9379, 2.9485, -0.0004], [8.9335, 2.9733, 2.9732], [8.9231, 2.9782, 5.9396], [8.9342, 5.9181, -0.0055], [8.9231, 5.9396, 2.9781], [11.9183, -5.9671, 2.9685], [11.9129, -5.9547, 5.9668], [11.9204, -2.9395, 0.0011], [11.9129, -2.9687, 2.9809], [11.9066, -2.9549, 5.9807], [11.9179, 0.0015, 0.0015], [11.9211, 0.0017, 2.9573], [11.901, -0.0043, 5.949], [11.9211, 2.9574, 0.0016], [11.9184, 2.9728, 2.9727], [11.921, 2.9758, 5.9429], [11.921, 5.943, 2.9757], [11.9197, 5.9526, 5.9526], [14.8932, -5.9621, 5.9589], [14.8932, -2.9767, 2.9735], [14.894, -2.9787, 5.9568], [14.8921, 0.0031, 0.0031], [14.9115, 0.0016, 2.9674], [14.8735, 0.0022, 5.9674], [14.8964, 2.9648, 2.9647], [14.8917, 2.9665, 5.9596], [14.9026, 5.9602, 5.9601], [17.8652, -2.9825, 5.953], [17.9043, -0.0117, 2.9824], [17.8703, 0.0032, 5.9739], [17.8766, 2.9752, 5.9637], [20.856, 0.0012, 5.9961]]}}}}, "for reference, copper's vacancy, calculated alike": {"migration barrier, eV": {"r²SCAN": 0.81, "PBEsol": 0.82, "RPBE": 0.69}, "activation energy, with its formation, eV": {"r²SCAN": 1.96, "PBEsol": 2.07, "RPBE": 1.68}}, "run_times": ["r²SCAN relaxation of the crystal, and its stresses in each functional, in our DFT code (2 atoms): 15 s on 16 vCPUs (AMD EPYC).", "r²SCAN relaxation in our DFT code, 4 runs (106 to 108 atoms): 12 to 74 s each on 16 vCPUs (AMD EPYC).", "r²SCAN single point, with a search for lower electronic states, in our DFT code, 6 runs (106 to 108 atoms): 18 to 25 s each on one H200.", "PBEsol single point, with a search for lower electronic states, in our DFT code, 6 runs (106 to 108 atoms): 12 to 18 s each on one H200.", "RPBE single point, with a search for lower electronic states, in our DFT code, 6 runs (106 to 108 atoms): 12 to 19 s each on one H200.", "r²SCAN vibrations in our DFT code, 4 runs (106 to 108 atoms): 10 to 295 s each on one H200.", "search for forms and paths on a learned potential (106 atoms): 598 s on 16 vCPUs (Intel Xeon).", "r²SCAN single points on proposed structures in our DFT code, 2 runs (106 atoms): 124 to 150 s each on 16 vCPUs (AMD EPYC).", "r²SCAN climbing-image elastic band in our DFT code, 2 runs (106 atoms): 21 to 23 s each on one H200."]}